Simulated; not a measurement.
{"formula": "Li3Ag3P2S8", "space_group": "P1", "property": "orbital make-up of the electronic states", "method": {"name": "r²SCAN, with Löwdin's projections of the states", "program": "our DFT code", "known_error": "In our tests on 61 crystals, our DFT code and VASP agreed within 0.05 eV on a centre and 1 point on a share nine times in ten, but another choice of orbitals often changes a share by 10 to 60% of itself, and typically moves a centre by 0.1 eV, or by 0.3 for an early metal's d and 0.7 for a metal's p."}, "notes": ["Our DFT code projects the states on free atoms' orbitals, made orthogonal by Löwdin's method, and our own script averages over energy, so counts and shares are approximate.", "A shell's centre is the mean energy of the middle 80% of its filled states, over all its element's atoms, and its marks are the means around their 10% and 90% points. Its count includes its share of the bonds, so a formally empty shell has one too.", "Energies are from the valence-band top, and states are counted down to −12 eV, or −17 for P 3p and S 3p. A shell may have gaps between its marks, so its centre is a mean and needn't be a level. Weight in a distant band can pull a mark far out, and the centre too.", "The shares of the highest filled and the lowest empty state are means over any states that are degenerate with them. Those within 0.3 eV can differ, since a flatter band nearby can outweigh that state.", "The remaining notes are on the crystal's structure and ground state.", "r²SCAN puts Cu's and Ag's filled d levels too high, so such a compound's gap is typically 0.6 to 1.1 eV too narrow, and can close."], "caution": "Some of these results are doubtful; see the notes after them.", "structure": {"cell": {"a": 6.412, "b": 6.635, "c": 7.706, "alpha": 89.82, "beta": 89.88, "gamma": 89.76}, "sites": [["Li", "1a", 0, 0, 0], ["Li", "1a", 0.0028, 0.9939, 0.4897], ["Li", "1a", 0.5059, 0.6223, 0.5012], ["Ag", "1a", 0.5, 0.1545, 0.2443], ["Ag", "1a", 0.5162, 0.6159, 0.9873], ["Ag", "1a", 0.989, 0.4504, 0.7387], ["P", "1a", -0.0012, 0.4931, 0.247], ["P", "1a", 0.4929, 0.1185, 0.7418], ["S", "1a", 0.3178, 0.5007, 0.2548], ["S", "1a", 0.3797, 0.9804, 0.9618], ["S", "1a", 0.3827, 0.9696, 0.527], ["S", "1a", 0.3876, 0.4108, 0.735], ["S", "1a", 0.8131, 0.1043, 0.7438], ["S", "1a", 0.882, 0.6424, 0.4602], ["S", "1a", 0.8946, 0.2008, 0.246], ["S", "1a", 0.9026, 0.6414, 0.0253]], "relaxed_in": "r²SCAN", "starting_structure": "a guess, made by putting other elements into another crystal's structure, and relaxing or resizing it with learned potentials"}, "values": {"filled_shells": {"Ag 4d": {"electrons_per_atom": 9.8, "centre_eV": -2.85, "lower_mark_eV": -4.0, "upper_mark_eV": -1.0}, "P 3p": {"electrons_per_atom": 2.8, "centre_eV": null, "lower_mark_eV": null, "upper_mark_eV": -4.2}, "S 3p": {"electrons_per_atom": 4.8, "centre_eV": -2.77, "lower_mark_eV": -6.0, "upper_mark_eV": -0.5}}, "shares_within_0.3_eV_of_the_valence_band_top_percent": {"S 3p": 71, "Ag 4d": 26, "the rest": 3}, "shares_within_0.3_eV_of_the_conduction_band_bottom_percent": {"S 3p": 42, "P 3p": 5, "Ag 4d": 2, "the rest": 51}, "shares_of_the_highest_filled_state_percent": {"S 3p": 73, "Ag 4d": 24, "the rest": 3}, "shares_of_the_lowest_empty_state_percent": {"S 3p": 18, "P 3p": 2, "Ag 4d": 1, "the rest": 79}}, "ground_state": {"method": "r²SCAN", "program": "our DFT code", "energy_above_hull_meV_per_atom": 1, "magnetic_order": "none"}, "notes_on_the_results": {"notes": ["Part of P 3p lies far down, among the s bands, which pull its lower mark down to −13.1 eV, and can pull its centre too, which comes out at −7.94 eV, so neither is given as a value.", "The rest of the states lies in shells that aren't named, such as most elements' outer s, or in no orbital, as between the atoms. At the conduction-band bottom it is so large that the named shells are a poor description. Most metals' empty p shells aren't projected on, so their neighbours' counts and shares take in part of that weight."]}, "run_times": {"this_property": ["Our DFT code, r²SCAN single point with density of states (16 atoms, 4×4×4 k-mesh, 648-point k-mesh for the density of states): 2.1 min on 16 vCPUs (Intel Xeon)."]}}